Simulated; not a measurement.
{"material": "R-3m Ba₃P₂O₈(0001) on P6₃/mmc MoS₂(0001)", "family": "junctions of semiconductors and insulators", "design": {"substrate": "MoS2", "film": "Ba3P2O8", "fit": 1}, "method": "One abrupt interface between two stoichiometric slabs in vacuum, at 0 K, with the film strained to the substrate. Indices are on the axes of each space group's standard setting. Each crystal was relaxed beforehand in r²SCAN+rVV10 in VASP. The learned potential PET-MAD ranked its faces and endings, and with D3 chose the arrangement, and but for magnetic metals and some other magnets set the film's thinning and inner displacements and each slab's far face, which DFT holds as they are. r²SCAN+rVV10 in our DFT code (PAW, 480 eV, dipole correction) relaxed up to 6 Å on each side of the interface, and the same atoms of each slab alone, for up to three pairs of endings. The values are those of the pair with the highest work of separation less the cost of its two cuts, which is the potential's less what the bare slabs gain in DFT. Band edges are those of the unstrained bulk crystals in HSE06, plus any spin–orbit shift from r²SCAN in VASP, lined up by the atoms' potentials in each slab's middle, and followed to the interface along any field there.", "check_against_measurements": {"summary": "The valence offsets were compared with published measurements on 103 pairs, whatever face was measured, and the conduction offsets on 40, many of them derived from measured gaps. They were 0.91 and 0.93 eV off (root mean square). Half of the valence offsets were within 0.38 eV, but 19 missed by over 1 eV, and the worst by 3.9 eV. Sorted afterwards, those with a face that is said to be made neutral by a partly filled plane, or with a warning of a field, did no better than predicting no change, and those with a gap of over 6 eV were about 1.2 eV off. The work and the dipole are unchecked. About a fifth of the library was added after this comparison: most of its magnets, ordered alloys and semimetals, every crystal of over 24 atoms, and those with Pr, Nd or a noble gas.", "properties": {"valence offset": {"bar": "missed, with a mean error in a change of 0.92 eV, against a bar of 0.35 and 1.76 for predicting no change", "least_change_taken_as_resolved": "0.95 eV"}, "conduction offset": {"bar": "missed, with a mean error in a change of 0.70 eV, against a bar of 0.35 and 1.42 for predicting no change", "least_change_taken_as_resolved": "0.95 eV"}}}, "known_limit": "Our DFT code often warns that a k-mesh, which is shifted off Γ, lacks the crystal's symmetry. For 107 bulk crystals with that warning, the HSE06 gaps were within 0.1 eV of VASP's. Its effect on the slabs is untested.", "warnings": ["Nothing tests how far the two crystals would react in time, or whether this interface could be grown. Other faces, endings or oxygen contents can give very different values."], "substrate": {"formula": "MoS2", "space_group": "P6_3/mmc", "lattice_lengths_A": [3.175, 3.175, 12.402], "face": "(0001)", "cells_in_the_ending": 1, "outer_planes_before_relaxing": "S, Mo at 1.6 Å", "on_the_relaxed_bare_face": "each element's outermost atom lies at a depth of 0.0 Å for S and 1.6 Å for Mo", "hse06_gap_eV": 1.45, "r2scan_rvv10_gap_without_spin_orbit_coupling_eV": 1.01, "spin_orbit_coupling_included": true, "bare_ionisation_energy_eV": 5.73, "bare_electron_affinity_eV": 4.29}, "film": {"formula": "Ba3P2O8", "space_group": "R-3m", "lattice_lengths_A": [5.575, 5.575, 20.902], "face": "(0001)", "cells_in_the_ending": 1, "outer_planes_before_relaxing": "Ba, O₃ at 0.5 Å, P at 1.1 Å, BaO₂ at 2.6 Å", "on_the_relaxed_bare_face": "each element's outermost atom lies at a depth of 0.0 Å for Ba, 0.4 Å for O and 1.0 Å for P", "note": "The lattice lengths are the unstrained crystal's, and the bare levels the strained film's.", "hse06_gap_eV": 7.06, "r2scan_rvv10_gap_without_spin_orbit_coupling_eV": 5.98, "spin_orbit_coupling_included": true, "bare_ionisation_energy_eV": 5.19, "bare_electron_affinity_eV": -1.86}, "fit": "1 cell of Ba₃P₂O₈(0001) on 3 of MoS₂(0001), with [11-20] along [1-100], in 26.2 Å² and 75 atoms; the film is strained by −1.4% and −1.4% in the plane and +1.2% along its normal", "values": {"valence_offset_eV": 0.11, "conduction_offset_eV": 5.72, "work_of_separation_J_per_m2": 0.33, "shortest_distance_across_A": 3.48, "interface_dipole_eV": -0.43, "alignment": "between types I and II, as the two valence edges are nearly level"}, "standard_errors": {}, "definitions": {"valence_offset_eV": "The film's valence edge less the substrate's.", "conduction_offset_eV": "The film's conduction edge less the substrate's.", "work_of_separation_J_per_m2": "The energy to part the interface into two relaxed slabs, with the film still strained.", "shortest_distance_across_A": "The shortest distance between an atom of the substrate and one of the film.", "interface_dipole_eV": "How far joining raises the film's levels against the substrate's, from where a common vacuum level puts them."}, "search": ["the learned potential PET-MAD, with D3's dispersion, relaxed 32 placings, and has a work of separation of 0.45 J/m² for this one", "MoS₂ ends, before relaxing and in one cell of its face, in S, Mo at 1.6 Å", "Ba₃P₂O₈ ends, before relaxing and in one cell of its face, in Ba, O₃ at 0.5 Å, P at 1.1 Å, BaO₂ at 2.6 Å"], "other_endings": [], "bonding": "shortest distance across 3.48 Å (Ba–S, the film's atom first); contacts within 1.17 times their covalent radii and 0.7 Å of both atoms' shortest: Ba–S 11.5 per nm² at 3.48–3.61 Å", "structure": {"cell_A": [[0.0, 5.499, 0.0], [-4.762, -2.749, 0.0], [0.0, 0.0, 57.6]], "symbols": "S Mo S S Mo S S Mo S S Mo S S Mo S S Mo S S Mo S S Mo S S Mo S S Mo S S Mo S S Mo S Ba O O O P O Ba O P O O O Ba Ba O O O P O Ba O P O O O Ba Ba O O O P O Ba O P O O O Ba", "substrate_atoms": 36, "positions_from_the_learned_potential_A": [[-1.59, 0.92, 6.89], [-3.18, 1.83, 8.44], [-1.59, 0.92, 10.0], [-3.17, 1.83, 13.05], [-1.59, 0.92, 14.61], [-3.17, 1.83, 16.16], [-1.59, 0.92, 19.25], [-3.17, 1.83, 20.81], [-1.59, 0.92, 22.36], [-3.17, 1.84, 25.38], [-1.58, 0.92, 26.93], [-3.17, 1.84, 28.48], [-3.18, -1.83, 6.89], [-0.0, 1.83, 8.44], [-3.18, -1.83, 10.0], [-0.0, 1.83, 13.05], [-3.17, -1.83, 14.61], [-0.0, 1.83, 16.16], [-3.17, -1.83, 19.25], [-0.0, 1.83, 20.81], [-3.17, -1.83, 22.36], [-4.75, -0.91, 25.38], [-3.16, -1.82, 26.93], [-4.75, -0.9, 28.48], [-0.0, 3.67, 6.89], [-1.59, -0.92, 8.44], [-0.0, 3.67, 10.0], [-1.59, 4.58, 13.05], [-0.0, 3.67, 14.61], [-1.59, 4.58, 16.16], [-0.0, 3.67, 19.25], [-1.59, 4.58, 20.81], [-0.0, 3.67, 22.36], [-1.58, -0.91, 25.38], [-4.76, 0.93, 26.93], [-1.58, -0.91, 28.49], [-3.12, -1.64, 50.71], [-3.26, 1.1, 50.26], [-0.66, 5.11, 50.26], [-0.67, 2.61, 50.27], [-4.71, 1.11, 49.72], [-4.71, 1.1, 48.18], [-1.53, 1.11, 48.2], [-3.12, -1.65, 48.15], [-3.12, -1.64, 46.61], [-4.57, -1.63, 46.08], [-2.41, 2.6, 46.07], [-2.39, -0.39, 46.08], [-4.71, 1.11, 45.53], [-1.54, 1.11, 43.78], [-1.67, 3.84, 43.23], [-3.84, -0.38, 43.23], [-3.86, 2.61, 43.23], [-3.12, -1.64, 42.69], [-3.12, -1.64, 41.16], [-4.71, 1.11, 41.12], [-1.53, 1.11, 41.09], [-1.53, 1.11, 39.56], [-2.98, 1.12, 39.02], [-0.82, -0.15, 39.02], [-0.8, 2.36, 39.02], [-3.12, -1.64, 38.47], [-4.71, 1.11, 36.72], [-0.08, 1.11, 36.22], [-2.26, 2.37, 36.22], [-2.26, -0.15, 36.22], [-1.53, 1.11, 35.68], [-1.53, 1.11, 34.15], [-3.13, -1.65, 34.05], [-4.71, 1.1, 34.11], [-4.71, 1.1, 32.57], [-1.39, 3.82, 32.04], [-3.96, -0.13, 32.03], [-4.02, 2.37, 32.03], [-1.54, 1.1, 31.53]], "relaxed_positions_A": [[-1.59, 0.92, 6.89], [-3.18, 1.83, 8.44], [-1.59, 0.92, 10.0], [-3.17, 1.83, 13.05], [-1.59, 0.92, 14.61], [-3.17, 1.83, 16.16], [-1.59, 0.92, 19.25], [-3.17, 1.83, 20.81], [-1.59, 0.92, 22.36], [-3.17, 1.85, 25.44], [-1.58, 0.94, 26.99], [-3.17, 1.86, 28.55], [-3.18, -1.83, 6.89], [-0.0, 1.83, 8.44], [-3.18, -1.83, 10.0], [0.0, 1.83, 13.05], [-3.17, -1.83, 14.61], [0.0, 1.83, 16.16], [-3.17, -1.83, 19.25], [0.0, 1.83, 20.81], [-3.17, -1.83, 22.36], [-4.75, -0.9, 25.44], [-3.16, -1.81, 27.0], [-4.75, -0.89, 28.55], [-0.0, 3.67, 6.89], [-1.59, -0.92, 8.44], [-0.0, 3.67, 10.0], [-1.59, 4.58, 13.05], [0.0, 3.67, 14.61], [-1.59, 4.58, 16.16], [0.0, 3.67, 19.25], [-1.59, 4.58, 20.81], [0.0, 3.67, 22.36], [-1.58, -0.9, 25.44], [-4.75, 0.94, 27.0], [-1.58, -0.9, 28.55], [-3.13, -1.65, 50.73], [-3.27, 1.09, 50.28], [-0.67, 5.1, 50.28], [-0.68, 2.6, 50.28], [-4.71, 1.1, 49.73], [-4.72, 1.09, 48.19], [-1.54, 1.1, 48.22], [-3.12, -1.66, 48.16], [-3.12, -1.65, 46.62], [-4.57, -1.64, 46.09], [-2.41, 2.58, 46.09], [-2.39, -0.4, 46.09], [-4.71, 1.1, 45.55], [-1.54, 1.1, 43.79], [-1.67, 3.83, 43.24], [-3.84, -0.39, 43.24], [-3.86, 2.6, 43.24], [-3.12, -1.65, 42.71], [-3.12, -1.65, 41.17], [-4.71, 1.1, 41.14], [-1.54, 1.09, 41.11], [-1.54, 1.1, 39.58], [-2.99, 1.11, 39.04], [-0.82, -0.17, 39.04], [-0.8, 2.35, 39.04], [-3.13, -1.65, 38.49], [-4.71, 1.1, 36.74], [-0.09, 1.1, 36.2], [-2.26, 2.36, 36.2], [-2.27, -0.16, 36.2], [-1.54, 1.1, 35.67], [-1.54, 1.1, 34.13], [-3.13, -1.66, 34.06], [-4.71, 1.1, 34.07], [-4.71, 1.09, 32.53], [-1.4, 3.83, 31.99], [-3.98, -0.15, 31.98], [-4.0, 2.35, 31.98], [-1.54, 1.09, 31.57]], "largest_force_eV_per_A": 0.051}, "run_times": ["structure search with the learned potential PET-MAD and D3 (75 atoms): 155 s on 16 vCPUs (AMD EPYC).", "r²SCAN+rVV10 potentials and edges of a bulk crystal in our DFT code, 2 runs (6 to 13 atoms): 5 s each on 16 vCPUs (AMD EPYC, Intel Xeon).", "HSE06 band edges of a bulk crystal in our DFT code, 2 runs (6 to 13 atoms): 6 to 21 s each on 16 vCPUs (AMD EPYC, Intel Xeon).", "r²SCAN+rVV10 relaxation of a slab in our DFT code, 3 runs (36 to 75 atoms): 21 to 162 s each on 16 vCPUs (AMD EPYC).", "r²SCAN+rVV10 single point of a slab in our DFT code, 3 runs (36 to 75 atoms): 33 to 124 s each on 16 vCPUs (AMD EPYC)."]}